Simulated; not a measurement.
{"material": "amorphous Si₆₂Al₂₆Y₁₂ oxynitride with 5% N", "family": "silicate, aluminate and oxynitride glasses", "design": {"Al": 26, "Mg": 0, "Sr": 0, "La": 0, "Y": 12, "Sc": 0, "Ta": 0, "Ti": 0, "nitrogen": 5}, "nominal_atomic_percent": {"Si": 22.42, "Al": 9.4, "Y": 4.34, "O": 60.65, "N": 3.19}, "method": "One small cell of this glass, which a learned potential quenched from the melt. r²SCAN in the DFT code relaxed the atoms without spin, in a cell whose volume the potential had set, and HSE06 was run on the result. A gap lies between a cell's highest filled and lowest empty levels at Γ, so tail and defect states count. The formation energy is from the elements' crystals and O₂ and N₂ molecules, with no correction. The quench is many orders of magnitude faster than any real melt's, and the glass has no hydrogen or pores, so a deposited film may be denser or lighter. This composition may crystallise, unmix or lose nitrogen when it is really melted.", "check_against_measurements": "None of these values has been checked against measurements.", "atoms_in_the_cell": {"Al": 8, "N": 3, "O": 48, "Si": 18, "Y": 3}, "shows_crystalline_order": false, "formation_energy_ev_per_atom": -2.938, "r2scan_gap_ev": 4.658, "hse06_gap_ev": 5.699, "relaxation": {"converged": true, "steps": 8, "energy_change_ev": -0.107, "largest_force_left_ev_per_angstrom": 0.066}, "structure_from_the_learned_potential": {"cubic_cell_side_angstrom": 10.3, "positions_angstrom": {"Al": [[9.213, 10.167, 3.758], [8.41, 7.366, 9.559], [7.537, 7.635, 4.373], [0.494, 7.779, 4.757], [8.244, 3.431, 7.353], [9.383, 5.057, 9.907], [9.654, 2.04, 9.87], [6.892, 4.772, 3.53]], "N": [[3.822, 3.216, 5.69], [2.367, 7.058, 8.396], [9.843, 3.673, 3.838]], "O": [[6.941, 8.641, 3.085], [3.62, 7.325, 2.312], [7.776, 5.688, 9.485], [6.372, 3.686, 7.514], [0.376, 6.071, 4.932], [3.267, 0.723, 10.213], [9.157, 8.525, 4.564], [1.742, 8.143, 0.647], [2.75, 2.032, 7.903], [2.663, 3.059, 0.844], [5.99, 2.214, 10.237], [8.354, 1.78, 6.884], [3.807, 4.659, 9.084], [1.288, 8.203, 3.279], [8.977, 4.576, 6.325], [8.193, 5.887, 4.148], [5.857, 7.842, 7.909], [4.614, 2.516, 3.087], [2.95, 9.946, 2.246], [2.052, 4.526, 7.279], [0.326, 0.976, 3.77], [3.798, 8.361, 6.42], [6.181, 10.266, 8.748], [0.87, 1.245, 9.617], [5.875, 5.989, 2.876], [7.583, 3.745, 2.279], [6.159, 7.287, 5.397], [8.362, 0.994, 9.688], [2.239, 9.76, 8.139], [7.117, 9.713, 6.377], [9.674, 4.906, 1.282], [4.383, 5.111, 1.048], [10.13, 6.706, 9.57], [7.784, 7.971, 0.699], [1.098, 2.554, 5.898], [6.551, 10.283, 1.055], [4.39, 5.908, 6.919], [2.095, 2.696, 3.538], [9.812, 2.402, 1.325], [8.306, 8.536, 8.342], [1.203, 8.4, 6.19], [7.976, 0.868, 4.415], [1.843, 5.525, 0.213], [9.211, 3.534, 8.969], [9.012, 9.91, 2.044], [3.491, 4.934, 3.514], [5.904, 1.622, 5.963], [6.267, 4.022, 4.923]], "Si": [[3.05, 4.478, 0.288], [7.384, 0.95, 5.89], [3.575, 3.352, 3.962], [2.404, 8.405, 2.166], [1.454, 6.981, 9.86], [6.901, 9.101, 7.849], [4.337, 5.912, 2.523], [6.824, 0.839, 9.931], [3.109, 5.595, 7.862], [2.378, 8.426, 7.249], [0.663, 2.465, 4.344], [5.552, 3.196, 6.072], [5.077, 7.36, 6.554], [9.209, 3.677, 2.21], [9.471, 5.05, 4.884], [2.441, 3.046, 6.693], [7.62, 9.154, 1.737], [2.329, 0.848, 8.93]], "Y": [[6.032, 4.352, 9.686], [4.634, 1.085, 1.545], [1.492, 1.273, 1.594]]}}, "structure_relaxed_by_dft": {"cubic_cell_side_angstrom": 10.3, "positions_angstrom": {"Al": [[9.222, 10.176, 3.77], [8.403, 7.358, 9.523], [7.535, 7.66, 4.37], [0.488, 7.789, 4.789], [8.265, 3.416, 7.347], [9.373, 5.046, 9.913], [9.673, 2.025, 9.889], [6.889, 4.79, 3.529]], "N": [[3.813, 3.198, 5.689], [2.355, 7.093, 8.373], [9.814, 3.68, 3.867]], "O": [[6.953, 8.653, 3.064], [3.584, 7.28, 2.266], [7.758, 5.666, 9.486], [6.366, 3.662, 7.514], [0.381, 6.08, 4.984], [3.309, 0.777, 10.277], [9.154, 8.535, 4.582], [1.689, 8.17, 0.633], [2.729, 2.091, 7.964], [2.517, 3.12, 0.809], [5.998, 2.185, 10.262], [8.356, 1.79, 6.82], [3.782, 4.678, 9.076], [1.267, 8.171, 3.286], [8.963, 4.606, 6.353], [8.191, 5.896, 4.153], [5.878, 7.851, 7.875], [4.541, 2.44, 3.047], [2.934, 9.899, 2.253], [2.055, 4.561, 7.243], [0.334, 0.991, 3.806], [3.799, 8.376, 6.399], [6.196, 10.255, 8.747], [0.895, 1.212, 9.679], [5.88, 5.991, 2.823], [7.586, 3.75, 2.294], [6.128, 7.295, 5.351], [8.38, 0.989, 9.641], [2.319, 9.799, 8.164], [7.121, 9.71, 6.353], [9.682, 4.889, 1.281], [4.364, 5.043, 1.051], [10.119, 6.686, 9.536], [7.855, 7.937, 0.702], [1.084, 2.568, 5.932], [6.637, 10.26, 1.036], [4.384, 5.931, 6.912], [2.064, 2.735, 3.563], [9.803, 2.377, 1.353], [8.32, 8.541, 8.319], [1.197, 8.478, 6.204], [7.948, 0.864, 4.374], [1.842, 5.584, 0.212], [9.226, 3.517, 8.979], [9.083, 9.88, 2.057], [3.537, 4.913, 3.531], [5.895, 1.612, 5.931], [6.233, 4.03, 4.909]], "Si": [[3.013, 4.496, 0.274], [7.373, 0.943, 5.854], [3.571, 3.331, 3.954], [2.363, 8.369, 2.165], [1.435, 7.008, 9.838], [6.915, 9.111, 7.831], [4.339, 5.88, 2.507], [6.85, 0.839, 9.919], [3.101, 5.628, 7.848], [2.393, 8.477, 7.235], [0.641, 2.483, 4.378], [5.546, 3.181, 6.059], [5.082, 7.379, 6.535], [9.205, 3.669, 2.222], [9.466, 5.074, 4.903], [2.437, 3.058, 6.704], [7.697, 9.126, 1.729], [2.365, 0.878, 8.987]], "Y": [[6.014, 4.304, 9.675], [4.706, 0.882, 1.652], [1.522, 1.327, 1.642]]}}, "run_times": ["a learned potential's quench at 7 K/ps in LAMMPS, 4 melts to a run, 4 runs (401 atoms): 3,247 to 4,013 s each on 4 vCPUs (AMD EPYC, Intel Xeon).", "a learned potential's quench of 6 small cells in LAMMPS (80 atoms): 170 s on 4 vCPUs (AMD EPYC).", "r²SCAN relaxation, 6 runs (78 to 80 atoms): 29 to 60 s each on 16 vCPUs (AMD EPYC, Intel Xeon).", "r²SCAN single point, 6 runs (78 to 80 atoms): 8 to 23 s each on 16 vCPUs (Intel Xeon).", "HSE06 single point, 6 runs (78 to 80 atoms): 16 to 35 s each on 16 vCPUs (AMD EPYC, Intel Xeon)."]}